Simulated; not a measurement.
{"formula": "Ca5Al3", "space_group": "I4/mcm", "property": "magnetic ground state among collinear orders", "method": {"name": "r²SCAN", "program": "dft", "known_error": "On metals with no moment on V to Ni or in an f shell in our tests, it told rightly whether a magnet has a net moment or is an antiferromagnet in 4 of 7, gave moments to 7 of 18 that have no magnetic order, and made weak magnets' moments several times too large. Its competing phases and elements may have used any of our builds. Put on one zero, their energies agreed within 0.13 meV per atom in nine of ten, but about one magnetic run in fifty ended in another state."}, "notes": ["The moments are spins alone, and a site's is that within a sphere whose radius is about 0.4 of its atom's shortest bond.", "A label such as Al1 counts that element's sites, in the structure's order.", "The polarisation is averaged over about 0.1 eV."], "caution": "Some of these results are doubtful; see the notes after them.", "structure": {"cell": {"a": 8.161, "c": 14.972}, "sites": [["Ca", "4c", 0, 0, 0], ["Ca", "16l", 0.1768, 0.6768, 0.1442], ["Al", "4a", 0, 0, 0.25], ["Al", "8h", 0.3897, 0.8897, 0]], "relaxed_in": "r²SCAN", "starting_structure": "a guess, made by putting other elements into another crystal's structure, and relaxing or resizing it with learned potentials"}, "values": {"magnetic_order": "ferromagnetic", "kind_of_order_is_decided_in_this_method": false, "net_moment_μB_per_formula_unit": 0.12, "magnetisation_T": 0.006, "site_moments_μB": {"Al1": -0.07}, "spin_polarisation_at_fermi_level_percent": 10, "list_of_orders": [{"order": "parallel spins", "energy_meV_per_magnetic_atom": 0}, {"order": "no moments", "energy_meV_per_magnetic_atom": 3.6}]}, "ground_state": {"method": "r²SCAN", "program": "dft", "energy_above_hull_meV_per_atom": 33}, "notes_on_the_results": {"notes": ["By their coarse meshes of k-points, the list's energies can be several meV off.", "The magnetic order is undecided, since no order with opposed spins was tried. The values are for parallel spins. DFT often gives a metal weak moments that the real one lacks, so this one's may not be real.", "This is the lowest state found from two collinear starts. The list's distances and energies, per magnetic atom, are from rougher runs with fewer k-points, on the structure relaxed from parallel spins. With the full k-points, and relaxed only where that promised a gain, the best other state lies 2.3 meV per magnetic atom higher. The atoms that count as magnetic here are 1/3 of the Al."]}}